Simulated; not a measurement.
{"formula": "Fr2NaCmI6", "space_group": "Fm-3m", "property": "effective masses", "method": {"name": "r²SCAN+rVV10 without spin–orbit coupling or phonons, as the bare bands' conductivity masses, averaged over each edge's carriers at 300 K", "program": "The DFT code and BoltzTraP2 26.3.1", "known_error": "We have no test on magnets or on bands as narrow as its electrons', whose masses depend strongly on the functional, and whose real carriers often hop as small polarons."}, "notes": ["The distance to the next band is the least at one k-point, among the states within 0.1 eV of the edge.", "A density-of-states mass is that of one band with both spins which would hold as many carriers.", "Spin–orbit coupling splits a degenerate valence top, and in our tests on nine cubic crystals made the holes' density-of-states mass 1.8 times lighter.", "The moments are held in their order, which a real crystal may have lost at 300 K. Another order, even of nearly the same energy, can halve or double a heavy mass.", "Values are capped at 50 mₑ. A heavier mass is only rough, and the interpolation's noise can make it far too light.", "In reality an actinide's 5f bands are much changed by spin–orbit coupling and by correlation, which are left out, so the figures for any edge that is made of them are only a rough guide.", "The remaining notes are on the crystal's structure and ground state.", "Nearly all the compounds of Cm and Fr from which the hull is built are copies of like elements' compounds, so a missing competing phase is likelier than usual.", "The gap of a halide in r²SCAN+rVV10 is typically 25 to 35% too narrow, by our tests.", "With spin–orbit coupling a gap in r²SCAN+rVV10 is usually too narrow, so it needn't be nearer the real one than the gap without.", "r²SCAN+rVV10 can choose the wrong magnetic order, or give one to a crystal that really has none."], "caution": "Some of these results are doubtful; see the notes after them.", "values": {"electron_mass_mₑ": "over 50", "electron_density_of_states_mass_mₑ": 16, "effective_density_of_conduction_states_at_300_K_per_cm3": 1.6e+21, "conduction_bottom_at": "Γ", "distance_to_the_next_conduction_band_of_its_spin_eV": 0.09, "distance_to_the_conduction_bottom_of_the_other_spin_eV": 0.73, "hole_mass_mₑ": 1.5, "hole_density_of_states_mass_mₑ": 5.6, "effective_density_of_valence_states_at_300_K_per_cm3": 3.4e+20, "valence_top_at": "Γ", "distance_to_the_next_valence_band_of_its_spin_eV": 0.0, "distance_to_the_valence_top_of_the_other_spin_eV": 0.0}, "structure": {"cell": {"a": 12.227}, "sites": [["Fr", "8c", 0.25, 0.25, 0.25], ["Na", "4a", 0, 0, 0], ["Cm", "4b", 0.5, 0.5, 0.5], ["I", "24e", 0.2509, 0, 0]], "relaxed_in": "r²SCAN+rVV10", "starting_structure": "a guess, made by putting other elements into another crystal's structure, with its cell estimated from like compounds, by learned potentials and a fit to DFT's volumes"}, "ground_state": {"method": "r²SCAN+rVV10", "program": "dft", "energy_above_hull_meV_per_atom": 2, "magnetic_order": "ferromagnetic", "kind_of_order_is_decided_in_this_method": false}, "notes_on_the_results": {"notes": ["Electrons, whose edge lies at Γ: 610 mₑ in all directions. Their density-of-states mass, that of one band with both spins which would hold as many carriers as all their valleys do, is 15.7 mₑ. At the edge's own wavevector, the next band of its spin lies 0.13 eV higher. Among the states within 0.1 eV of the edge, that vertical distance falls to about 0.09 eV. The other spin's edge lies about 0.73 eV higher.", "Three bands of one spin meet at the valence top, to within 5 meV.", "HSE06 puts the conduction bottom in the other spin, so the electrons' masses may differ from these.", "The remaining notes are on the crystal's structure and ground state.", "The magnetic order is undecided, since the lowest states are too close to rank with confidence. The spins lie 8.6 Å or more apart and hardly couple, so they would be paramagnetic at all but the lowest temperatures."]}, "run_times": {"this_property": ["r²SCAN+rVV10 single point with band energies, 6 runs (10 atoms, 108 k-points, spin-polarised): from 18 s (bands at 10 k-points) to 2.8 min (bands at 320 k-points) on 16 vCPUs, summing to 9.8 min.", "r²SCAN+rVV10 single point with band energies (10 atoms, 108 k-points, bands at 1 k-point, spin-polarised): 2.4 min on 4 vCPUs (Intel Xeon).", "BoltzTraP2, band interpolation and Boltzmann transport (10 atoms, 19 bands, 301 irreducible k-points): 15 s on 4 vCPUs (AMD EPYC).", "Together these used 2.8 vCPU-hours."]}}